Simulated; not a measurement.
{"film": "amorphous In–Ga–Zn oxide (In:Ga:Zn = 1:4:1)", "defect": "one added F", "series": "Added F atoms in amorphous In–Ga–Zn oxide (In:Ga:Zn = 1:4:1), from site to site", "method": "Plane-wave PAW DFT in our DFT code, at the one k-point (¼, ¼, ¼) and at the film's own fixed lattice. r²SCAN found the structures, with the middle of a smooth cutoff at 330 eV in the searches and then at 540 eV. HSE06, DD-PBE0 and HISS are single points at those structures, at 510 eV. DD-PBE0 has 1/ε∞ = 0.294 of exact exchange, by the film's calculated ε∞, and HISS is a double range-separated hybrid. An even number of electrons was relaxed without spin, and then tested for a lower magnetic state in r²SCAN, but not in the hybrids. \"HSE06, relaxed\" is no single point, but has each structure converged again in HSE06. At each charge DFT relaxed starting structures about the site. Where a first round of those gave a form of the wanted sort, with an even number of electrons, a learned potential proposed more. The lowest form of that sort was taken, which needn't be the lowest in the cell. Where hops were searched, it then settled, step by step, into any lower minimum that it reaches with its charge kept, either over less than 0.2 eV or, if that minimum is no hop away, by a way no higher than its lowest hop. The film wasn't annealed about it. Only the ion F⁻ was searched, between the film's atoms or in the place of an O that it pushes out. The first starts lay within about 3.5 Å of the chosen O, and were followed wherever they relaxed to. A hop moves the defect by over 1.5 Å, or changes which anions are bonded to each other. It keeps its charge all the way, and in r²SCAN has a barrier back of at least 0.15 eV. Ways on which the charge leaves for a band weren't aimed at, and don't count. A move of under 2.5 Å counts only if the ion both loses a metal and gains one. Changing places with an O was hardly searched. A hop may only cross the void that it's in, and leaving that can take several times as much, so the lowest doesn't show how mobile it is. A hop's barrier is r²SCAN's highest saddle over the start, with no zero-point energy or correction for images. Where it has several, those within 0.1 eV of that one were tested too, and some lower ones, as where its prefactor is large. Its rate adds the waiting time over any of them that lengthens the wait by a quarter or more in some method. An untested one may still be the slowest. A rate is along that one way, and counts no time in any minimum but the start. A hop's end may fall further. A single hop may be undone, so these aren't the activation energies of diffusion. Climbing-image nudged elastic bands (NEBs) ran towards the likeliest neighbouring minima. A saddle was sought at each hump, and any that converged was relaxed down both sides, until saddles, or NEBs with no hump, joined the two ends, or a few rounds had run. The lowest hops found are given, with each sort of end in turn. Rates are from harmonic transition-state theory with quantum modes and no thermal expansion, times Skodje and Truhlar's tunnelling factor for a parabolic barrier. A prefactor is one saddle's rate divided by exp(−barrier/kT), so it includes the zero-point energy, which the barrier leaves out. Every method's rate has r²SCAN's prefactor, in which any other mode within 15 cm⁻¹ of zero counts as 15. The modes are the whole cell's, at the lower cutoff. Structures and charges are r²SCAN's. A way that was still unjoined after a few rounds of NEBs was dropped, unless those put it under every joined hop, in which case more were run. In, Ga and Zn count as bonded to O, F or N within 2.65, 2.35 and 2.5 Å, and to Cl within 0.35 more. Two anions are bonded within 2.1 Å, or 2.3 with Cl. A metal's count of O leaves out an added O₂. Its bond to O is broken or made if it passes that length by 0.15 Å on both sides.", "film's_making": "The film is modelled by 8 cubic, periodic and stoichiometric cells of 174 atoms, with no surface and no hydrogen of their own. A learned potential cooled each from a melt, at 10 K/ps from 1,900 to 700 K, at no pressure. r²SCAN relaxed the cells to zero pressure, though a cube keeps a shear stress of about 1 GPa, and aged them: it put a vacancy (neutral, and +2) or a proton at each O, or a hydride beside each metal atom, relaxed, undid that and relaxed again, and kept any form that was over 0.04 eV lower with no O–O or metal–metal bond. A wider search can still find lower ones. A sputtered or ALD film isn't made so, and its structure may differ.", "known_errors": "At 14 sites of seven such defects in two compositions, r²SCAN's search was repeated with about twice the starts and paths. Two, of F and Cl in an O's place, found lower starts and hadn't ended. Of the others' 14 lowest barriers, eight stayed within 0.05 eV, and six fell, by 3 to 23%, so a lower hop is often missed. Converged again in cells four times as large, in r²SCAN at the lower cutoff, 13 barriers moved by 0.06 eV (root mean square; 4% of their mean), and one of them by about 20%. Another, which moves 26 atoms, didn't converge there. At the same structures, 94 r²SCAN barriers, none of them O₂'s, differed in VASP by 0.05 eV (root mean square; 4% of their mean), and the oxide ion's by 9%. Against the RPA at the same structures, 131 barriers of F, Cl, N₂ and the oxide ion differed by 8% in r²SCAN, 4% in HSE06, 5% in DD-PBE0 and 14% in HISS (root mean squares, over their mean of 1.3 eV). These defects' prefactors weren't tested, and nor was the harmonic approximation.", "lab_check": "We know of no measured barrier or rate that is surely this defect's, so these values are unchecked.", "cell": {"atoms": "In12 Ga48 Zn12 O102", "side_Å": 12.89, "film's_density_g/cm³": 5.53}, "site": "cell 7, site 170, an O that was chosen at random, apart from its cell's others", "charges": [{"charge": "−1", "start": {"it_is": "a fluoride ion", "its_anions": [{"atom": "F", "its_metals_(and_how_many_O_each_has)": "Ga at 2.02 Å (4 O), In at 2.11 Å (5 O)", "Bader_charge_e": -0.79}]}, "search": "21 relaxations at neighbouring places, 21 NEBs and 30 saddles, some of which may be the same", "hops": [{"hop": "F moves to another place", "its_move_Å": 1.88, "its_metals": {"kept": "Ga", "lost": "In", "gained": "Ga"}, "saddles_on_the_way": 1, "film's_change": {"furthest_move": "F by 1.88 Å", "move_over_0.5_Å": "1 F, 5 O, 1 Zn and 1 In", "bonds_broken": "1 In–O and 1 Ga–O", "bonds_made": "1 Ga–O and 1 Zn–O"}, "saddle": {"its_unstable_mode_moves_most": "O", "its_anions": [{"atom": "F", "its_metals_(and_how_many_O_each_has)": "Ga at 1.94 Å (4 O), Ga at 2.01 Å (4 O)", "Bader_charge_e": -0.8}], "moving_O's_metals": "Ga at 1.74 Å (4 O), Ga at 1.76 Å (4 O)", "atoms_within_3.5_Å_of_the_moving_O_xyz": "O 0.00 0.00 0.00; Ga 1.45 0.96 0.13; Ga -1.20 -1.18 0.53; O -2.18 1.04 1.39; O 0.65 2.69 0.48; O -0.39 -2.78 0.01; O -2.58 -0.93 -0.66; Ga -0.70 2.17 1.70; O 1.82 1.48 -1.69; O 2.78 0.66 1.29; O 0.32 1.26 2.93; Ga -3.17 0.77 -0.24; O -0.45 -0.13 -3.32; O -2.02 -1.56 2.18; Ga 1.22 -3.00 0.90; Zn 0.33 3.03 -1.46; Ga 1.28 0.45 -3.22", "imaginary_wavenumber_cm⁻¹": 76}, "end": {"it_is": "a fluoride ion", "its_anions": [{"atom": "F", "its_metals_(and_how_many_O_each_has)": "Ga at 1.94 Å (4 O), Ga at 1.96 Å (4 O)", "Bader_charge_e": -0.8}]}, "end_over_the_start_eV": {"r²SCAN": 0.68, "HSE06": 0.71, "DD-PBE0": 0.73, "HISS": 0.81, "HSE06, relaxed": 0.71}, "barrier_eV": {"r²SCAN": 0.94, "HSE06": 0.97, "DD-PBE0": 0.99, "HISS": 1.05, "HSE06, relaxed": 0.96}, "barrier's_range_across_methods": {"eV": 0.1, "percent_of_their_mean": 10}, "zero-point_change_eV": -0.05, "rates": {"100 °C": {"prefactor_THz": 66.0, "log10_of_the_rate_per_second": {"r²SCAN": 1.1, "HSE06": 0.7, "DD-PBE0": 0.4, "HISS": -0.3, "HSE06, relaxed": 0.9}, "range_in_decades": 1.4}, "250 °C": {"prefactor_THz": 58.0, "log10_of_the_rate_per_second": {"r²SCAN": 4.7, "HSE06": 4.4, "DD-PBE0": 4.2, "HISS": 3.7, "HSE06, relaxed": 4.5}, "range_in_decades": 1.0}, "400 °C": {"prefactor_THz": 55.0, "log10_of_the_rate_per_second": {"r²SCAN": 6.7, "HSE06": 6.5, "DD-PBE0": 6.3, "HISS": 5.9, "HSE06, relaxed": 6.6}, "range_in_decades": 0.8}}}, {"hop": "F moves to another place", "its_move_Å": 2.16, "its_metals": {"kept": "In", "lost": "Ga", "gained": "InGa"}, "saddles_on_the_way": 1, "film's_change": {"furthest_move": "F by 2.16 Å", "move_over_0.5_Å": "1 F, 1 Zn, 3 O and 1 Ga", "bonds_broken": "1 In–O, 3 Ga–O and 2 Zn–O", "bonds_made": "1 In–O, 1 Ga–O and 2 Zn–O"}, "saddle": {"its_unstable_mode_moves_most": "Ga", "its_anions": [{"atom": "F", "its_metals_(and_how_many_O_each_has)": "In at 2.10 Å (5 O), Ga at 2.26 Å (4 O)", "Bader_charge_e": -0.8}], "moving_O's_metals": "Ga at 1.91 Å (4 O), Zn at 2.01 Å (5 O), In at 2.15 Å (5 O)", "atoms_within_3.5_Å_of_the_moving_O_xyz": "O 0.00 0.00 0.00; Ga 1.30 0.32 1.37; Zn -1.05 1.61 -0.57; In 0.58 -0.59 -1.98; F 2.34 0.82 -0.57; Ga -1.26 -2.34 0.09; O -0.01 0.05 2.67; O 0.33 -2.56 -0.79; O -0.51 1.14 -2.52; O -1.62 2.34 1.36; O -2.45 -1.87 -1.22; O 2.72 -0.94 1.69; Ga -1.44 1.17 2.78; O -1.77 -2.23 1.84; O 2.18 1.94 1.75; O -0.02 3.43 -0.56", "imaginary_wavenumber_cm⁻¹": 110}, "end": {"it_is": "a fluoride ion", "its_anions": [{"atom": "F", "its_metals_(and_how_many_O_each_has)": "Ga at 2.09 Å (4 O), In at 2.13 Å (5 O), In at 2.57 Å (5 O)", "Bader_charge_e": -0.79}]}, "end_over_the_start_eV": {"r²SCAN": 0.63, "HSE06": 0.7, "DD-PBE0": 0.74, "HISS": 0.82, "HSE06, relaxed": 0.68}, "barrier_eV": {"r²SCAN": 1.18, "HSE06": 1.29, "DD-PBE0": 1.37, "HISS": 1.52, "HSE06, relaxed": 1.29}, "barrier's_range_across_methods": {"eV": 0.34, "percent_of_their_mean": 26}, "zero-point_change_eV": -0.08, "rates": {"100 °C": {"prefactor_THz": 200.0, "log10_of_the_rate_per_second": {"r²SCAN": -1.6, "HSE06": -3.2, "DD-PBE0": -4.1, "HISS": -6.3, "HSE06, relaxed": -3.1}, "range_in_decades": 4.6}, "250 °C": {"prefactor_THz": 150.0, "log10_of_the_rate_per_second": {"r²SCAN": 2.8, "HSE06": 1.7, "DD-PBE0": 1.0, "HISS": -0.5, "HSE06, relaxed": 1.8}, "range_in_decades": 3.3}, "400 °C": {"prefactor_THz": 130.0, "log10_of_the_rate_per_second": {"r²SCAN": 5.3, "HSE06": 4.4, "DD-PBE0": 3.9, "HISS": 2.7, "HSE06, relaxed": 4.5}, "range_in_decades": 2.6}}}], "barriers_of_the_other_hops_that_were_found,_in_r²SCAN_at_the_lower_cutoff_eV": [1.23, 2.19]}], "note_on_the_runs": "A run of rough relaxations has up to four, with the time of all and the steps of the longest.", "run_times": ["rough r²SCAN relaxations of a search, in our DFT code, 6 runs (175 atoms): 128 to 1,621 s each on 4 vCPUs (AMD EPYC, AMD EPYC 9755, Intel Xeon).", "rough r²SCAN bands, with their saddles and descents, in our DFT code, 21 runs (175 atoms): 685 to 8,403 s each on 4 vCPUs (AMD EPYC, AMD EPYC 9755, Intel Xeon).", "r²SCAN saddle search and single point, in our DFT code, 2 runs (175 atoms): 419 to 764 s each on 8 vCPUs (Intel Xeon).", "single points in HSE06, DD-PBE0, HISS, with the search for lower states, in our DFT code, 4 runs (175 atoms): 40 to 47 s each on one H100.", "HSE06 saddle search and single point, in our DFT code, 2 runs (175 atoms): 27 to 32 s each on one H100.", "r²SCAN relaxation and single point, in our DFT code, 2 runs (175 atoms): 333 s each on 8 vCPUs (Intel Xeon).", "HSE06 relaxation and single point, in our DFT code, 2 runs (175 atoms): 23 to 26 s each on one H100.", "the whole cell's rough r²SCAN force constants, by finite differences, in our DFT code, 3 runs (175 atoms): 216 to 217 s each on one H100."]}